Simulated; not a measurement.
{"formula": "Sr10InRu4O20", "space_group": "I4/m", "property": "Bader charges", "method": {"name": "r²SCAN, with Bader's analysis of the density", "program": "our DFT code", "known_error": "In our tests on over 100 crystals, our DFT code's and VASP's mean charges of an element differed by 0.01 e in the median, and by about 0.3 e at most, in perchlorates, where our DFT code's match a calculation with all the electrons."}, "notes": ["Sites are numbered by element in the order of the structure's list, and are given only where an element's atoms differ by 0.05 e or more.", "A Bader charge is not an oxidation state: in a salt it's usually smaller, and in an alloy it also counts how the atoms share the space.", "Our own script averages the atoms' charges, and gives any maximum of the density on a bond between two like atoms of a non-metal or metalloid to those atoms.", "Electrons between the atoms, as in an electride, count as an atom's unless the density has a maximum there.", "The remaining notes are on the crystal's structure and ground state.", "Without a U, r²SCAN can turn an insulating oxide or halide with moments into a metal.", "r²SCAN can give a metal moments that are too large, or that the real one lacks, and can choose the wrong order."], "caution": "The crystal's structure or ground state is in some doubt; see the notes after the results.", "structure": {"cell": {"a": 8.831, "c": 12.624}, "sites": [["Sr", "4e", 0, 0, 0.3557], ["Sr", "16i", 0.1011, 0.2997, 0.1456], ["In", "2a", 0, 0, 0], ["Ru", "8h", 0.2, 0.595, 0], ["O", "4c", 0, 0.5, 0], ["O", "4e", 0, 0, 0.1676], ["O", "8h", 0.1022, 0.7867, 0], ["O", "8h", 0.3016, 0.3965, 0], ["O", "16i", 0.0963, 0.2985, 0.3391]], "relaxed_in": "r²SCAN", "starting_structure": "a guess, made by putting other elements into another crystal's structure, and relaxing or resizing it with learned potentials"}, "values": {"mean_charges_e": {"Sr": 1.6, "In": 1.97, "Ru": 1.9, "O": -1.28}, "charges_of_unlike_sites_e": {"O1": -1.17, "O2": -1.44, "O3": -1.25, "O4": -1.19, "O5": -1.32}, "mean_basin_volumes_Å3": {"Sr": 16.6, "In": 10.2, "Ru": 10.0, "O": 13.8}}, "ground_state": {"method": "r²SCAN", "program": "our DFT code", "energy_above_hull_meV_per_atom": 1, "magnetic_order": "ferromagnetic", "kind_of_order_is_decided_in_this_method": false}, "notes_on_the_results": {"notes": ["The remaining notes are on the crystal's structure and ground state.", "The magnetic order is undecided, since the lowest states are too close to rank with confidence.", "The ground state leaves out spin–orbit coupling, which is strong on Ru, and can change or remove the moments, and with them the order and any gap."]}, "run_times": {"this_property": ["Our DFT code, r²SCAN single point with Bader charges (35 atoms, 200 k-points, spin-polarised): 72 s on 16 vCPUs (AMD EPYC)."]}}